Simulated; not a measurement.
{"formula": "Ba2Pt3AuSi4", "space_group": "P-4m2", "property": "plasma frequency and Fermi velocity", "method": {"name": "r²SCAN", "program": "The DFT code and BoltzTraP2 26.3.1", "known_error": "In our tests on 28 metals, its plasma frequencies missed the measured ones by 13% in the median and were mostly too high, most of all in the magnets Fe and FeSn, at 1.7 and 2.6 times the measured."}, "notes": ["BoltzTraP2 interpolated the bands from 660 irreducible k-points. The sums over the Fermi surface are at 300 K, without spin–orbit coupling. The plasma frequency is Drude's, unscreened. All electrons are taken to have one mean free path λ, which isn't calculated. Correlations that make electrons heavier are left out."], "values": {"plasma_frequency_eV": 4.29, "rms_fermi_velocity_1e5_m_per_s": 5.45, "resistivity_times_mean_free_path_1e-16_ohm_m2": 15.3, "lowest_plasma_frequency_eV": 2.52, "highest_plasma_frequency_eV": 4.94, "resistivity_times_mean_free_path_along_best_axis_1e-16_ohm_m2": 11.4, "resistivity_times_mean_free_path_along_worst_axis_1e-16_ohm_m2": 47.6}, "structure": {"cell": {"a": 4.441, "c": 10.139}, "sites": [["Ba", "2g", 0, 0.5, 0.2554], ["Pt", "1a", 0, 0, 0], ["Pt", "2g", 0, 0.5, 0.6143], ["Au", "1b", 0.5, 0.5, 0], ["Si", "1c", 0.5, 0.5, 0.5], ["Si", "1d", 0, 0, 0.5], ["Si", "2g", 0, 0.5, 0.8733]], "relaxed_in": "r²SCAN", "starting_structure": "a guess, made by putting other elements into a known structure and scaling its cell"}, "ground_state": {"method": "r²SCAN", "program": "dft", "energy_above_hull_meV_per_atom": 142, "magnetic_order": "none"}, "notes_on_the_results": {"notes": ["The plasma frequency is 4.94 eV in the ab plane and 2.52 along c, with a root mean square of 4.29. On their own k-mesh, these sums have 0.47 states per eV and atom at the Fermi level.", "The resistivity times λ is 11.4 × 10⁻¹⁶ Ω m² in the ab plane and 47.6 along c, with a harmonic mean of 15.3."]}, "run_times": {"this_property": ["r²SCAN single point with band energies (10 atoms, 256 k-points, bands at 50 k-points): 30 s on 4 vCPUs (AMD EPYC).", "r²SCAN single point with band energies, 6 runs (10 atoms, 256 k-points): from 12 s (bands at 252 k-points) to 26 s (bands at 660 k-points) on 16 vCPUs (AMD EPYC), summing to 2.0 min.", "BoltzTraP2, band interpolation and Boltzmann transport, 4 runs (10 atoms, 7 bands): from 5 s (50 irreducible k-points) to 10 s (660 irreducible k-points) on 4 vCPUs (AMD EPYC), summing to 28 s.", "Together these used 36 vCPU-minutes."]}}